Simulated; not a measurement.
{"reaction": "TiI4 + AlH(CH3)2 → TiHI3 + Al(CH3)2I", "what": "Exchange of ligands in the gas: I on Ti changes places with H on the Al of AlH(CH3)2.", "about": "One reaction of two uncharged molecules in the gas. The first is a precursor for atomic layer or chemical vapour deposition, a fragment of one or the product of its earlier exchanges, and the other a co-reactant, etchant, by-product or radical that it may meet. Such reactions run where doses overlap, and are only analogues of those on a surface. The reaction was listed by rule, so the same pair may react faster in another way, and its molecules may never have been made. Each is taken as a monomer, though some, such as BH3 and many of Al's, dimerise. Formulas show which atoms are joined, and no multiple bonds.", "method": {"program": "PySCF 2.15.1, in Gaussian basis sets with density fitting. Elements beyond Kr have scalar-relativistic core potentials, and lighter ones no relativity.", "search": "The learned potential OrbMol-v2 searched each molecule's shapes, conformers and spins. It sought the path from random guesses with the bonds half made, and by drawing the free molecules together, and followed each saddle down on both sides. Isomers of one complex are taken to interconvert freely.", "structures": "The lowest few forms of each molecule and the lowest path's saddles were relaxed in ωB97X-D3(BJ), in def2-TZVP with def2-SVP on C and H. So were that path's intermediates, and the reactants' complex and the deepest one where the potential binds them by over 34 kJ/mol, in one whole spin. That functional also gave the harmonic vibrations (by finite differences), the dipoles, the Mayer bond orders and the Hirshfeld charges, whose free atoms are spherical, spin-restricted Hartree–Fock ones.", "energies": "Single points on those structures in def2-TZVPD, with no counterpoise correction. ωB97M-V is the main method, and each molecule has the spin that is lowest in it. Open shells are unrestricted, and so is a singlet saddle, pair's complex or molecule with a partly filled d shell, where ωB97X-D3(BJ) finds that lower. Those states were tested for stability only in that functional, from which the others start. The d⁰ molecules of Cr, Ru and Os were tested too, unless a doubt says otherwise, but are taken as open shells only where all four functionals prefer that by 8 kJ/mol or more, since exact exchange favours it. Other singlet molecules are restricted and untested. r²SCAN has no exact exchange, and usually puts barriers too low. Spin–orbit coupling is left out, but for the levels of free O, OH and halogen atoms, which are from separate first-order PBE0 runs in our DFT code.", "CCSD(T)": "On restricted Hartree–Fock orbitals with a frozen core, in def2-TZVPP, plus MP2's change on going to def2-QZVPP. It isn't extrapolated to a complete basis. Transition metals' outer s and p shells, and the d shells of Ga to Br and In to I, are correlated in these valence bases with no counterpoise correction, which overbinds their saddles and complexes (by up to 26 kJ/mol, or 39%, in a few tests in MP2).", "thermal_terms": "Ideal gases at 1 bar, of rigid rotors with unscaled harmonic vibrations, each in one conformer. The entropy of modes under about 100 cm⁻¹ is damped by Grimme's formula. All the methods share these terms.", "rates": "Transition-state theory from the free reactants over each saddle, with Eckart's tunnelling. That is in series with their meeting, as hard spheres 5 Å across, and with the products' parting, by detailed balance with such a meeting (or for a single product, with its falling apart at kT/h). They're forward rates, in the limit of high pressure, with any complex in a steady state. An error of 10 kJ/mol changes one eightfold at 300 °C. The shared entropies' error can be tenfold too, and isn't in the spread."}, "known_errors": ["Against measurements on small molecules, ωB97M-V missed three of our five marks. Its reaction enthalpies are off by 7 kJ/mol on average (8%) in 27 cases with no transition metal, which passed, and by 20 (24%) in 14 with one, which missed. Its 16 rates of abstraction are off threefold on average, which passed. Its 12 other rates are off twentyfold, and their changes between like cases by 106%, which missed. The worst are its only two of transition metals: Ti(NMe2)4 with NH3 is ten million times too slow, for no known reason, and Fe(CO)4 with H2, which changes spin, 20,000 times too fast. Its 20 activation energies are off by 7 kJ/mol (42%), which missed. In that order CCSD(T), which lacks that Ti case, is off by 6%, 16%, elevenfold, eightfold and 21%. Four more cases have no calculated rate. Nearly all the rates are of silanes and germanes, and none is of Mo, W, Ru, Rh or Ir, nor of an exchange between centres, a silylation, an addition to an oxo or a transfer of O.", "In 47 random cases with a rate, most of them small, a separate search from other random starts gave one over ten times higher in 1 (2%), by 300,000 times, and over ten times lower in 2.", "DFT refines only the potential's lowest saddle for a stage, unless that fails. "], "molecules": {"TiI4": {"spin": "singlet", "reacting_bonds": ["Ti–I 2.49 Å, order 1.33"], "dipole_D": 0.0, "symmetry_number": 12}, "AlH(CH3)2": {"spin": "singlet", "reacting_bonds": ["Al–H 1.59 Å, order 0.94"], "charges_e": ["Al +0.55"], "dipole_D": 0.75, "symmetry_number": 2}, "TiHI3": {"spin": "singlet", "reacting_bonds": ["Ti–H 1.65 Å, order 0.97"], "dipole_D": 0.35, "symmetry_number": 3}, "Al(CH3)2I": {"spin": "singlet", "reacting_bonds": ["Al–I 2.47 Å, order 1.13"], "charges_e": ["Al +0.53"], "dipole_D": 2.25, "symmetry_number": 2}}, "reaction_enthalpy_at_298_K_kJ_mol": {"ωB97M-V": -4.4, "PBE0-D3(BJ)": 12.9, "r²SCAN-D4": 18.8, "CCSD(T)": 18.2, "range": "23.2 kJ/mol, 171% of their mean size", "signs": "differ"}, "of_which_zero_point_kJ_mol": 1.0, "reaction_entropy_at_298_K_J_mol_K": 25.8, "ωB97M-V_reaction_free_energy_at_1_bar_kJ_mol": {"100 °C": -14.5, "200 °C": -17.8, "300 °C": -21.2, "400 °C": -24.8}, "paths": [{"whole_spin": "singlet", "tries": 64, "path": "The lowest found. A lower one may exist.", "stages": [{"no_barrier": "On the potential the free reactants can fall together into an intermediate with both the old and the new bonds with no barrier. ωB97X-D3(BJ) single points at 26 places on that approach, from +4 to -119 kJ/mol over those molecules in their lowest spins, show none over 4 kJ/mol, though one between two of them wouldn't show, and that functional and basis tend to bind more than ωB97M-V does."}, {"no_barrier": "On the potential the free products can fall together into an intermediate with both the old and the new bonds with no barrier. ωB97X-D3(BJ) single points at 23 places on that approach, from +3 to -134 kJ/mol over those molecules in their lowest spins, show none over 4 kJ/mol, though one between two of them wouldn't show, and that functional and basis tend to bind more than ωB97M-V does."}], "lowest_complexes_found": [{"what": "an intermediate with both the old and the new bonds", "enthalpy_over_the_free_reactants_at_298_K_kJ_mol": {"ωB97M-V": -84.4, "PBE0-D3(BJ)": -95.9, "r²SCAN-D4": -81.4, "range": "14.5 kJ/mol, 17% of their mean size", "signs": "agree"}, "entropy_at_298_K_J_mol_K": -162.4, "parting": ["Ti–I 2.68 Å, order 0.87", "Al–H 1.68 Å, order 0.40"], "forming": ["Ti–H 1.80 Å, order 0.51", "Al–I 2.63 Å, order 0.54"], "other_bonds_between_the_two": ["Ti–Al 3.09 Å, order 0.20"], "charge_on_the_first_reactants_atoms_e": 0.05}]}], "rates": {"no_saddle": "The methods enter only by the reaction's free energy, so their agreement says nothing of the rate's error.", "°C": [100, 200, 300, 400], "log10_rate_constant_cm3_per_molecule_and_s": {"ωB97M-V": [-9.5, -9.5, -9.4, -9.4], "PBE0-D3(BJ)": [-10.2, -9.8, -9.6, -9.5], "r²SCAN-D4": [-10.9, -10.3, -9.9, -9.7], "CCSD(T)": [-10.9, -10.3, -9.9, -9.7], "range": [1.4, 0.8, 0.5, 0.3]}, "ωB97M-V_log10_chance_per_collision": [0.0, 0.0, 0.0, 0.0], "ωB97M-V_limited_at_300_°C_by": "the reactants' meeting, so this is only a ceiling, and the need to line up can make the real rate far lower"}, "notes_on_the_results": {"doubts": ["TiI4 didn't converge in PW6B95-D3(BJ)."]}, "run_times": ["search over shapes, conformers and spins, with the learned potential OrbMol-v2, 4 runs (5 to 10 atoms): 15 to 20 s each on 4 vCPUs (AMD EPYC).", "ωB97X-D3(BJ) relaxations and vibrations, and single points in four functionals, in PySCF, 2 runs (5 atoms): 229 to 1,523 s each on 8 vCPUs (AMD EPYC, Intel Xeon).", "ωB97X-D3(BJ) relaxations and vibrations, and single points in four functionals, in PySCF, 2 runs (10 atoms): 106 to 277 s each on 4 vCPUs (AMD EPYC).", "search for a reaction's path, with the learned potential OrbMol-v2 (15 atoms): 423 s on 16 vCPUs (AMD EPYC).", "ωB97X-D3(BJ) single points along a path, in PySCF, 2 runs (15 atoms): 816 to 891 s each on 16 vCPUs (AMD EPYC, Intel Xeon).", "ωB97X-D3(BJ) relaxation of a complex, its vibrations, and single points in four functionals, in PySCF (15 atoms): 1,586 s on 16 vCPUs (AMD EPYC).", "CCSD(T) in a triple-zeta basis, and MP2 in that and a quadruple-zeta one, in PySCF, 2 runs (5 atoms): 695 to 2,501 s each on 16 vCPUs (AMD EPYC, Intel Xeon).", "CCSD(T) in a triple-zeta basis, and MP2 in that and a quadruple-zeta one, in PySCF (10 atoms): 158 s on 4 vCPUs (AMD EPYC).", "CCSD(T) in a triple-zeta basis, and MP2 in that and a quadruple-zeta one, in PySCF (10 atoms): 258 s on 8 vCPUs (AMD EPYC)."]}